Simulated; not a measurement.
{"series": "The 180° wall on (10-10), the zigzag inversion boundary IDB*, in AlN, with Ge in place of Al, with a charge of +1, at (0.333, 0.667, 0) of the non-polar parent's cell", "what_changes": "the cell's width", "about": "These values are gathered from the members' own records, and the series may have further members that aren't given here. A pair of members is compared in the methods that have both. The methods disagree on it if two put it in opposite orders, each by more than any stated margin, and it's otherwise too close to tell if one is within that margin. Signs are counted likewise. A percentage is null where the mean size is within the margin. Agreement between methods doesn't show that they're right.", "quantities": [{"quantity": "the defect's binding energy to the wall, in eV", "methods_and_checks": ["Plane-wave PAW DFT at 0 K in the DFT code. The structures are r²SCAN+rVV10's, and the other methods are single points on those, scaled to their own lattices. No measured binding energy was found. In cells of 1.5 to 2.25 times the area, those of 54 cases in wurtzites changed on average by 7% of their mean size (one more took another form), three in PbTiO₃ by 27% and nine in HfO₂ by 23%."], "members": [{"member": "one defect to 93 Å²", "r²SCAN+rVV10": 0.017, "r²SCAN": 0.017, "PBEsol": 0.015, "LDA": 0.015, "HSE06": 0.018}, {"member": "one defect to 185 Å²", "r²SCAN+rVV10": 0.017, "r²SCAN": 0.017, "PBEsol": 0.017, "LDA": 0.017, "HSE06": 0.02}], "agreement": {"margin": 0.02, "all methods": {"on_each_member's_sign": {"agree": 0, "disagree": 0, "too_close_to_tell": 2}, "on_each_pair's_order": {"agree": 0, "disagree": 0, "too_close_to_tell": 1}}, "r²SCAN against r²SCAN+rVV10": {"on_each_member's_sign": {"agree": 0, "disagree": 0, "too_close_to_tell": 2}, "on_each_pair's_order": {"agree": 0, "disagree": 0, "too_close_to_tell": 1}, "mean_difference": 0.0, "mean_absolute_difference_as_percent_of_the_mean_size": null, "mean_absolute_difference_in_changes_between_members_as_percent_of_their_mean_size": null}, "PBEsol against r²SCAN+rVV10": {"on_each_member's_sign": {"agree": 0, "disagree": 0, "too_close_to_tell": 2}, "on_each_pair's_order": {"agree": 0, "disagree": 0, "too_close_to_tell": 1}, "mean_difference": -0.001, "mean_absolute_difference_as_percent_of_the_mean_size": null, "mean_absolute_difference_in_changes_between_members_as_percent_of_their_mean_size": null}, "LDA against r²SCAN+rVV10": {"on_each_member's_sign": {"agree": 0, "disagree": 0, "too_close_to_tell": 2}, "on_each_pair's_order": {"agree": 0, "disagree": 0, "too_close_to_tell": 1}, "mean_difference": -0.001, "mean_absolute_difference_as_percent_of_the_mean_size": null, "mean_absolute_difference_in_changes_between_members_as_percent_of_their_mean_size": null}, "HSE06 against r²SCAN+rVV10": {"on_each_member's_sign": {"agree": 0, "disagree": 0, "too_close_to_tell": 2}, "on_each_pair's_order": {"agree": 0, "disagree": 0, "too_close_to_tell": 1}, "mean_difference": 0.002, "mean_absolute_difference_as_percent_of_the_mean_size": null, "mean_absolute_difference_in_changes_between_members_as_percent_of_their_mean_size": null}}}, {"quantity": "the barrier of the step through the defect, as the mean of its two directions, less the clean wall's, in eV", "methods_and_checks": ["Plane-wave PAW DFT at 0 K in the DFT code. The structures are r²SCAN+rVV10's, and the other methods are single points on those, scaled to their own lattices. These barriers are for a periodic cell, and none has been checked against a measurement. In AlN eight defects' effects on one changed by 100% of their mean size, on average, in a cell of twice the area. The wall was held flat, so that all the rows of atoms in one plane reverse together. A wall that moves row by row meets lower barriers."], "members": [{"member": "one defect to 93 Å²", "r²SCAN+rVV10": 0.287, "r²SCAN": 0.291, "PBEsol": 0.264, "LDA": 0.269, "HSE06": 0.311}, {"member": "one defect to 185 Å²", "r²SCAN+rVV10": 0.081, "r²SCAN": 0.081, "PBEsol": 0.074, "LDA": 0.075, "HSE06": 0.087}], "agreement": {"margin": 0.02, "all methods": {"on_each_member's_sign": {"agree": 2, "disagree": 0}, "on_each_pair's_order": {"agree": 1, "disagree": 0}}, "r²SCAN against r²SCAN+rVV10": {"on_each_member's_sign": {"agree": 2, "disagree": 0}, "on_each_pair's_order": {"agree": 1, "disagree": 0}, "mean_difference": 0.002, "mean_absolute_difference_as_percent_of_the_mean_size": 1.1, "mean_absolute_difference_in_changes_between_members_as_percent_of_their_mean_size": 1.9}, "PBEsol against r²SCAN+rVV10": {"on_each_member's_sign": {"agree": 2, "disagree": 0}, "on_each_pair's_order": {"agree": 1, "disagree": 0}, "mean_difference": -0.015, "mean_absolute_difference_as_percent_of_the_mean_size": 8.2, "mean_absolute_difference_in_changes_between_members_as_percent_of_their_mean_size": 7.8}, "LDA against r²SCAN+rVV10": {"on_each_member's_sign": {"agree": 2, "disagree": 0}, "on_each_pair's_order": {"agree": 1, "disagree": 0}, "mean_difference": -0.012, "mean_absolute_difference_as_percent_of_the_mean_size": 6.5, "mean_absolute_difference_in_changes_between_members_as_percent_of_their_mean_size": 5.8}, "HSE06 against r²SCAN+rVV10": {"on_each_member's_sign": {"agree": 2, "disagree": 0}, "on_each_pair's_order": {"agree": 1, "disagree": 0}, "mean_difference": 0.015, "mean_absolute_difference_as_percent_of_the_mean_size": 8.2, "mean_absolute_difference_in_changes_between_members_as_percent_of_their_mean_size": 8.7}}}, {"quantity": "the highest climb to pass the defect, in the harder direction, less the clean wall's barrier, in eV", "methods_and_checks": ["Plane-wave PAW DFT at 0 K in the DFT code. The structures are r²SCAN+rVV10's, and the other methods are single points on those, scaled to their own lattices. These barriers are for a periodic cell, and none has been checked against a measurement. In AlN eight defects' effects on one changed by 100% of their mean size, on average, in a cell of twice the area. The wall was held flat, so that all the rows of atoms in one plane reverse together. A wall that moves row by row meets lower barriers."], "members": [{"member": "one defect to 93 Å²", "r²SCAN+rVV10": 0.357, "r²SCAN": 0.36, "PBEsol": 0.324, "LDA": 0.334, "HSE06": 0.377}, {"member": "one defect to 185 Å²", "r²SCAN+rVV10": 0.151, "r²SCAN": 0.15, "PBEsol": 0.136, "LDA": 0.141, "HSE06": 0.154}], "agreement": {"margin": 0.02, "all methods": {"on_each_member's_sign": {"agree": 2, "disagree": 0}, "on_each_pair's_order": {"agree": 1, "disagree": 0}}, "r²SCAN against r²SCAN+rVV10": {"on_each_member's_sign": {"agree": 2, "disagree": 0}, "on_each_pair's_order": {"agree": 1, "disagree": 0}, "mean_difference": 0.001, "mean_absolute_difference_as_percent_of_the_mean_size": 0.8, "mean_absolute_difference_in_changes_between_members_as_percent_of_their_mean_size": 1.9}, "PBEsol against r²SCAN+rVV10": {"on_each_member's_sign": {"agree": 2, "disagree": 0}, "on_each_pair's_order": {"agree": 1, "disagree": 0}, "mean_difference": -0.024, "mean_absolute_difference_as_percent_of_the_mean_size": 9.4, "mean_absolute_difference_in_changes_between_members_as_percent_of_their_mean_size": 8.7}, "LDA against r²SCAN+rVV10": {"on_each_member's_sign": {"agree": 2, "disagree": 0}, "on_each_pair's_order": {"agree": 1, "disagree": 0}, "mean_difference": -0.0165, "mean_absolute_difference_as_percent_of_the_mean_size": 6.5, "mean_absolute_difference_in_changes_between_members_as_percent_of_their_mean_size": 6.3}, "HSE06 against r²SCAN+rVV10": {"on_each_member's_sign": {"agree": 2, "disagree": 0}, "on_each_pair's_order": {"agree": 1, "disagree": 0}, "mean_difference": 0.0115, "mean_absolute_difference_as_percent_of_the_mean_size": 4.5, "mean_absolute_difference_in_changes_between_members_as_percent_of_their_mean_size": 8.3}}}]}